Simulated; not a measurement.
{"material": "F-43m InSb(100) on P2₁/c Ag₂SiS₃(001)", "family": "junctions of semiconductors and insulators", "design": {"substrate": "Ag2SiS3", "film": "InSb", "fit": 1}, "method": "One abrupt interface between two stoichiometric slabs in vacuum, at 0 K, with the film strained to the substrate. Indices are on the axes of each space group's standard setting. Each crystal was relaxed beforehand in r²SCAN+rVV10 in VASP. The learned potential PET-MAD ranked its faces and endings, and with D3 chose the arrangement, and but for magnetic metals and some other magnets set the film's thinning and inner displacements and each slab's far face, which DFT holds as they are. r²SCAN+rVV10 in our DFT code (PAW, 480 eV, dipole correction) relaxed up to 6 Å on each side of the interface, and the same atoms of each slab alone, for up to three pairs of endings. The values are those of the pair with the highest work of separation less the cost of its two cuts, which is the potential's less what the bare slabs gain in DFT. Band edges are those of the unstrained bulk crystals in HSE06, plus any spin–orbit shift from r²SCAN in VASP, lined up by the atoms' potentials in each slab's middle, and followed to the interface along any field there.", "check_against_measurements": {"summary": "The valence offsets were compared with published measurements on 103 pairs, whatever face was measured, and the conduction offsets on 40, many of them derived from measured gaps. They were 0.91 and 0.93 eV off (root mean square). Half of the valence offsets were within 0.38 eV, but 19 missed by over 1 eV, and the worst by 3.9 eV. Sorted afterwards, those with a face that is said to be made neutral by a partly filled plane, or with a warning of a field, did no better than predicting no change, and those with a gap of over 6 eV were about 1.2 eV off. The work and the dipole are unchecked. About a fifth of the library was added after this comparison: most of its magnets, ordered alloys and semimetals, every crystal of over 24 atoms, and those with Pr, Nd or a noble gas.", "properties": {"valence offset": {"bar": "missed, with a mean error in a change of 0.92 eV, against a bar of 0.35 and 1.76 for predicting no change", "least_change_taken_as_resolved": "0.95 eV"}, "conduction offset": {"bar": "missed, with a mean error in a change of 0.70 eV, against a bar of 0.35 and 1.42 for predicting no change", "least_change_taken_as_resolved": "0.95 eV"}}}, "known_limit": "Our DFT code often warns that a k-mesh, which is shifted off Γ, lacks the crystal's symmetry. For 107 bulk crystals with that warning, the HSE06 gaps were within 0.1 eV of VASP's. Its effect on the slabs is untested.", "warnings": ["Nothing tests how far the two crystals would react in time, or whether this interface could be grown. Other faces, endings or oxygen contents can give very different values."], "caution": "Some of these results are doubtful; see the notes after them.", "substrate": {"formula": "Ag2SiS3", "space_group": "P2_1/c", "lattice_lengths_A": [6.587, 6.612, 13.043], "face": "(001)", "cells_in_the_ending": 1, "outer_planes_before_relaxing": "Ag, S₂ at 1.1 Å, Ag at 1.6 Å, Si₂S at 2.8 Å (the cut goes through a plane of Ag₂, and leaves it partly filled, with Ag)", "on_the_relaxed_bare_face": "each element's outermost atom lies at a depth of 0.0 Å for Ag, 0.2 Å for S and 2.0 Å for Si", "hse06_gap_eV": 2.51, "r2scan_rvv10_gap_without_spin_orbit_coupling_eV": 1.82, "spin_orbit_coupling_included": true, "bare_ionisation_energy_eV": 6.14, "bare_electron_affinity_eV": 3.63}, "film": {"formula": "InSb", "space_group": "F-43m", "lattice_lengths_A": [6.528, 6.528, 6.528], "face": "(100)", "cells_in_the_ending": 2, "outer_planes_before_relaxing": "In, Sb₂ at 1.6 Å", "on_the_relaxed_bare_face": "each element's outermost atom lies at a depth of 0.0 Å for In and 0.1 Å for Sb", "note": "The lattice lengths are the unstrained crystal's, and the bare levels the strained film's.", "hse06_gap_eV": 0.09, "r2scan_rvv10_gap_without_spin_orbit_coupling_eV": 0.09, "spin_orbit_coupling_included": true, "bare_ionisation_energy_eV": 4.4, "bare_electron_affinity_eV": 4.32}, "fit": "2 cells of InSb(100) on 1 of Ag₂SiS₃(001), with [001] along [100], in 43.6 Å² and 76 atoms; the film is strained by +1.3% and +0.9% in the plane and −1.2% along its normal", "values": {"valence_offset_eV": 1.62, "conduction_offset_eV": -0.8, "work_of_separation_J_per_m2": 0.89, "shortest_distance_across_A": 2.65, "interface_dipole_eV": -0.11, "alignment": "straddling (type I), with the lower conduction edge in InSb and the higher valence edge in InSb"}, "standard_errors": {"interface_dipole_eV": 0.01}, "definitions": {"valence_offset_eV": "The film's valence edge less the substrate's.", "conduction_offset_eV": "The film's conduction edge less the substrate's.", "work_of_separation_J_per_m2": "The energy to part the interface into two relaxed slabs, with the film still strained.", "shortest_distance_across_A": "The shortest distance between an atom of the substrate and one of the film.", "interface_dipole_eV": "How far joining raises the film's levels against the substrate's, from where a common vacuum level puts them.", "standard_errors": "Rough allowances for tied endings, a field in a slab, charge in r²SCAN's bands or a semimetal's gap on the k-mesh. They aren't statistical, and leave out the method's own error."}, "search": ["the learned potential PET-MAD, with D3's dispersion, relaxed 64 placings of 4 pairs of endings, and has a work of separation of 0.84 J/m² for this one", "Ag₂SiS₃ ends, before relaxing and in one cell of its face, in Ag, S₂ at 1.1 Å, Ag at 1.6 Å, Si₂S at 2.8 Å (the cut goes through a plane of Ag₂, and leaves it partly filled, with Ag)", "InSb(100) is made neutral by a partly filled outer plane, and ends, before relaxing and in 2 cells of its face, in In, Sb₂ at 1.6 Å"], "other_endings": ["in the same DFT with Ag₂SiS₃ ending in Ag, S₂ at 1.2 Å, Ag at 1.7 Å, Si₂S at 2.8 Å (the cut goes through a plane of Ag₂, and leaves it partly filled, with Ag), which ranks 0.00 J/m² behind: valence offset +1.62 eV, conduction offset −0.80 eV, dipole −0.10 eV and work of separation 0.89 J/m², with a bare ionisation energy of 6.12 eV for Ag₂SiS₃ and Sb–Ag nearest across (its joined cell's furthest atom, of Ag, moved 0.49 Å; less sure, for a rearranged bare slab)", "in the same DFT with Ag₂SiS₃ ending in Ag, S₂ at 1.2 Å, Ag at 1.7 Å, Si₂S at 2.8 Å (the cut goes through a plane of Ag₂, and leaves it partly filled, with Ag) and InSb ending in Sb, In₂ at 1.6 Å, which ranks 0.45 J/m² behind: valence offset +1.21 eV, conduction offset −1.21 eV, dipole +0.17 eV and work of separation 0.70 J/m², with a bare ionisation energy of 6.12 eV for Ag₂SiS₃, a bare ionisation energy of 5.08 eV for InSb and Sb–S nearest across (its joined cell's furthest atom, of Ag, moved 1.84 Å; less sure, for a field in a slab, next to no gap in the joined cell, a rearranged joined cell and the start of a reaction or of mixing)", "another pair of endings ties with the first, in this ranking or in the potential's alone, so its values could have come first"], "bonding": "shortest distance across 2.65 Å (In–S, the film's atom first); contacts within 1.17 times their covalent radii and 0.7 Å of both atoms' shortest: In–S 4.6 per nm² at 2.65–2.72 Å, Sb–Ag 6.9 per nm² at 2.65–2.98 Å, In–Ag 2.3 per nm² at 3.19 Å", "structure": {"cell_A": [[6.587, 0.0, 0.0], [0.0, 6.612, 0.0], [0.0, 0.0, 57.6]], "symbols": "Ag S S Ag S Si Si S Ag S S Ag Ag S S Ag S Si Si S Ag S S Ag Ag S S Ag S Si Si S Ag S S Ag Ag S S Ag S Si Si S Ag S S Ag In Sb Sb In In Sb Sb In In Sb Sb In In Sb Sb In In Sb Sb In In Sb Sb In In Sb Sb In", "substrate_atoms": 48, "positions_from_the_learned_potential_A": [[4.3, 3.22, 7.2], [6.16, 1.69, 7.36], [2.57, 4.85, 7.33], [0.42, 3.92, 8.2], [3.1, 1.19, 8.99], [5.28, 1.07, 9.15], [3.23, 5.64, 9.15], [5.39, 5.54, 9.42], [1.72, 2.58, 10.57], [5.9, 2.01, 10.93], [2.27, 5.0, 10.9], [4.2, 3.53, 12.06], [0.81, 0.22, 12.09], [2.74, 1.68, 13.19], [5.68, 5.32, 13.24], [3.27, 5.88, 13.72], [6.18, 2.18, 14.68], [1.76, 2.28, 14.94], [6.29, 4.33, 14.98], [1.87, 4.44, 15.24], [4.78, 0.73, 16.2], [2.37, 1.29, 16.68], [5.31, 4.94, 16.73], [0.66, 6.39, 17.83], [3.86, 3.08, 17.86], [5.79, 1.63, 18.95], [2.14, 4.6, 19.01], [6.32, 4.04, 19.49], [2.65, 1.13, 20.45], [4.81, 1.03, 20.71], [2.76, 5.59, 20.74], [4.92, 5.48, 21.0], [1.24, 2.57, 21.96], [5.42, 2.01, 22.44], [1.77, 4.98, 22.5], [3.71, 3.53, 23.59], [0.32, 0.22, 23.62], [2.3, 1.71, 24.8], [5.18, 5.31, 24.8], [2.72, 5.86, 25.11], [5.76, 2.13, 26.29], [1.34, 2.38, 26.52], [5.78, 4.3, 26.51], [1.34, 4.53, 26.79], [4.52, 0.85, 28.13], [2.04, 1.46, 28.28], [4.76, 4.91, 28.24], [0.23, 6.49, 29.42], [0.16, 3.19, 50.35], [2.06, 5.1, 50.4], [4.84, 1.28, 50.4], [0.15, 6.49, 48.72], [3.45, 3.18, 48.72], [1.79, 1.54, 47.08], [5.1, 4.82, 47.08], [0.15, 3.18, 45.49], [3.45, 6.48, 45.49], [1.8, 4.83, 43.87], [5.09, 1.52, 43.87], [0.15, 6.48, 42.26], [3.45, 3.18, 42.26], [1.8, 1.52, 40.65], [5.09, 4.83, 40.65], [0.15, 3.18, 39.04], [3.45, 6.48, 39.04], [1.8, 4.83, 37.42], [5.09, 1.52, 37.42], [0.15, 6.48, 35.81], [3.45, 3.18, 35.81], [1.81, 1.52, 34.22], [5.1, 4.82, 34.22], [0.17, 3.18, 32.61], [3.46, 6.48, 32.61], [1.68, 4.97, 31.06], [5.19, 1.43, 31.0], [3.4, 3.23, 29.83]], "relaxed_positions_A": [[4.3, 3.22, 7.2], [6.16, 1.69, 7.36], [2.57, 4.85, 7.33], [0.42, 3.92, 8.2], [3.1, 1.19, 8.99], [5.28, 1.07, 9.15], [3.23, 5.64, 9.15], [5.39, 5.54, 9.42], [1.72, 2.58, 10.57], [5.9, 2.01, 10.93], [2.27, 5.0, 10.9], [4.2, 3.53, 12.06], [0.81, 0.22, 12.09], [2.74, 1.68, 13.19], [5.68, 5.32, 13.24], [3.27, 5.88, 13.72], [6.18, 2.18, 14.68], [1.76, 2.28, 14.94], [6.29, 4.33, 14.98], [1.87, 4.44, 15.24], [4.78, 0.73, 16.2], [2.37, 1.29, 16.68], [5.31, 4.94, 16.73], [0.66, 6.39, 17.83], [3.86, 3.08, 17.86], [5.79, 1.63, 18.95], [2.14, 4.6, 19.01], [6.32, 4.04, 19.49], [2.65, 1.13, 20.45], [4.81, 1.03, 20.71], [2.76, 5.59, 20.74], [4.92, 5.48, 21.0], [1.24, 2.57, 21.96], [5.42, 2.01, 22.44], [1.77, 4.98, 22.5], [3.71, 3.53, 23.59], [0.32, 0.22, 23.62], [2.28, 1.71, 24.73], [5.18, 5.29, 24.77], [2.77, 5.9, 25.23], [5.78, 2.11, 26.26], [1.34, 2.37, 26.48], [5.76, 4.28, 26.5], [1.33, 4.52, 26.78], [4.61, 0.81, 28.12], [2.1, 1.45, 28.22], [4.7, 4.87, 28.2], [0.34, 6.67, 29.48], [0.15, 3.16, 50.37], [2.04, 5.07, 50.42], [4.83, 1.25, 50.42], [0.13, 6.46, 48.74], [3.43, 3.15, 48.74], [1.77, 1.5, 47.1], [5.08, 4.79, 47.1], [0.13, 3.15, 45.5], [3.43, 6.45, 45.5], [1.78, 4.8, 43.89], [5.07, 1.49, 43.89], [0.13, 6.45, 42.28], [3.43, 3.15, 42.28], [1.78, 1.49, 40.67], [5.07, 4.8, 40.67], [0.13, 3.15, 39.05], [3.43, 6.45, 39.05], [1.78, 4.8, 37.44], [5.07, 1.49, 37.44], [0.13, 6.45, 35.83], [3.43, 3.15, 35.83], [1.79, 1.49, 34.22], [5.08, 4.79, 34.23], [0.14, 3.14, 32.62], [3.42, 6.42, 32.61], [1.62, 4.93, 31.02], [5.13, 1.41, 30.99], [3.39, 3.22, 29.82]], "largest_force_eV_per_A": 0.029}, "notes_on_the_results": {"warnings": ["Ag₂SiS₃'s bare levels, and so the dipole, are those of its partly filled plane, and may be far from a real surface's. So may the line-up, where the crystals hardly bond.", "InSb's bare levels, and so the dipole, are those of its partly filled plane, and may be far from a real surface's. So may the line-up, where the crystals hardly bond.", "r²SCAN inverts InSb's bands, at least with spin–orbit coupling, so its shifts are those of its p and s levels at Γ, which were told apart once beforehand. Its edges are less sure for that.", "Alone, the slab of InSb has rearranged, moving an atom of In by 1.4 Å. Its bare levels are that slab's, and the work is measured against it."]}, "run_times": ["structure search with the learned potential PET-MAD and D3 (76 atoms): 290 s on 16 vCPUs (AMD EPYC).", "r²SCAN+rVV10 potentials and edges of a bulk crystal in our DFT code, 2 runs (2 to 24 atoms): 5 to 13 s each on 16 vCPUs (AMD EPYC).", "HSE06 band edges of a bulk crystal in our DFT code (24 atoms): 30 s on 60 vCPUs (AMD EPYC).", "HSE06 band edges of a bulk crystal in our DFT code (2 atoms): 6 s on 16 vCPUs (AMD EPYC).", "r²SCAN+rVV10 relaxation of a slab in our DFT code, 7 runs (28 to 76 atoms): 39 to 302 s each on 16 vCPUs (AMD EPYC).", "r²SCAN+rVV10 single point of a slab in our DFT code, 7 runs (28 to 76 atoms): 27 to 153 s each on 16 vCPUs (AMD EPYC, Intel Xeon)."]}